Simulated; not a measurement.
{"formula": "La2RuAl", "space_group": "P6_3cm", "property": "plasma frequency and Fermi velocity", "method": {"name": "r²SCAN", "program": "The DFT code and BoltzTraP2 26.3.1", "known_error": "In our tests on 28 metals, its plasma frequencies missed the measured ones by 13% in the median and were mostly too high, most of all in the magnets Fe and FeSn, at 1.7 and 2.6 times the measured."}, "notes": ["BoltzTraP2 interpolated the bands from 1326 irreducible k-points. The sums over the Fermi surface are at 300 K, without spin–orbit coupling. The plasma frequency is Drude's, unscreened. All electrons are taken to have one mean free path λ, which isn't calculated. Correlations that make electrons heavier are left out."], "values": {"plasma_frequency_eV": 1.86, "rms_fermi_velocity_1e5_m_per_s": 1.73, "resistivity_times_mean_free_path_1e-16_ohm_m2": 26.2, "lowest_plasma_frequency_eV": 1.67, "highest_plasma_frequency_eV": 1.95, "resistivity_times_mean_free_path_along_best_axis_1e-16_ohm_m2": 24.2, "resistivity_times_mean_free_path_along_worst_axis_1e-16_ohm_m2": 31.4}, "structure": {"cell": {"a": 7.988, "c": 10.622}, "sites": [["La", "6c", 0.2628, 0, 0], ["La", "6c", 0.4113, 0, 0.2989], ["Ru", "6c", 0.3398, 0, 0.6499], ["Al", "2a", 0, 0, 0.2376], ["Al", "4b", "1/3", "2/3", 0.0889]], "relaxed_in": "r²SCAN", "starting_structure": "a guess, made by putting other elements into another crystal's structure, and relaxing or resizing it with learned potentials"}, "ground_state": {"method": "r²SCAN", "program": "dft", "energy_above_hull_meV_per_atom": 30, "magnetic_order": "none"}, "notes_on_the_results": {"notes": ["The plasma frequency is 1.95 eV in the ab plane and 1.67 along c, with a root mean square of 1.86. On their own k-mesh, these sums have 1.08 states per eV and atom at the Fermi level.", "The resistivity times λ is 24.2 × 10⁻¹⁶ Ω m² in the ab plane and 31.4 along c, with a harmonic mean of 26.2."]}, "run_times": {"this_property": ["r²SCAN single point with band energies, 12 runs (24 atoms, 100 k-points): from 35 s (bands at 21 k-points) to 6.0 min (bands at 663 k-points) on 16 vCPUs, summing to 33 min.", "BoltzTraP2, band interpolation and Boltzmann transport, 6 runs (24 atoms): from 2 s (12 bands, 21 irreducible k-points) to 22 s (13 bands, 1,326 irreducible k-points) on 4 vCPUs (AMD EPYC), summing to 38 s.", "Together these used 8.8 vCPU-hours."]}}